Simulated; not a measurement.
{"title": "Diffusion of Ga through Ti₂AlC, as an interstitial", "series": ["Ga in conducting carbides, between the sites", "Guests in Ti₂AlC, between the sites"], "method": "Plane-wave PAW DFT in our DFT code, in a neutral periodic cell of the ideal crystal, of fixed size, at 0 K, with no zero-point energy or spin–orbit coupling. The learned potential PET-OMat-S 1.0 proposed starting structures, and gives none of the values. r²SCAN relaxed them with quicker settings: a 2×2×2 k-mesh, a smearing of 0.2 eV, coarser grids, larger cores for a host's late metals, and plane waves that fade out around 390 eV. r²SCAN's energies are single points at those structures, on a 6×6×5 mesh (interpolated from a coarser one) with that cutoff at 390 eV and a search for lower electronic and magnetic states, and are extrapolated from a smearing of 0.1 eV to none. PBEsol, RPBE and optB86b-vdW gave single points on the coarse mesh, with spin only where r²SCAN has moments and with those structures stretched to each one's own lattice, and take r²SCAN's correction for the mesh. As a second code, VASP repeated r²SCAN's single points on the coarse mesh, at 600 eV and with its own PAW datasets, and takes the same correction. It's left out where its run seems to have lost the guest's moment, or didn't converge.", "search": "The potential found 20 forms and tried 94 paths between them. r²SCAN then made 19 relaxations, screened the saddles that could matter by single points, and made 12 climbing-image elastic bands, from bent starts. No saddle's vibrations were calculated. The search lets the guest push out a host atom that stays near, but adds no other defect to the ideal crystal. This is diffusion through the perfect lattice, while in a real film grain boundaries are often much faster.", "definitions": "The migration barrier is the highest saddle of the lowest path found on which the guest can travel without end, over the defect's lowest form. The highest saddle over the guest's own element is the solution energy plus the barrier. The guest comes from orthorhombic (α) Ga. The host's formation energy takes its carbon from diamond. A relaxation volume is by how much the defect would swell the crystal at a fixed shape (which the bulk modulus also assumes), and directions are on the conventional cell's three axes.", "known_errors": "Interstitials' barriers in compounds haven't been checked against measurements. In tests, a final mesh 1.6 times as dense moved 9 barriers by 0.01 eV on average (0.4% of their size, and 0.03 eV at most), and 21 vacancies' formation energies by 0.03 eV on average (1.4% of their size, and 0.13 eV at most). Cells of twice the size moved 14 barriers by 0.09 eV on average (3.0% of their size, and 0.39 eV at most), and 12 vacancies' formation energies by 0.07 eV on average (2.3% of their size, and 0.29 eV at most). VASP in our DFT code's place moved 7 barriers by 0.01 eV on average (0.3% of their size, and 0.02 eV at most), and 4 vacancies' formation energies by 0.01 eV on average (0.3% of their size, and 0.02 eV at most). The search can miss a lower path or form. Of 53 routes that a test searched again, twice as hard and with other potentials, 4 ended with a saddle or a resting form over 0.1 eV lower, and 2 with one that much higher, by up to 23% of the barrier. ", "host": {"name": "Ti₂AlC", "structure": "layered MAX phase", "space_group": "P6_3/mmc (194)", "r²SCAN lattice constants, Å": [3.055, 3.055, 13.717], "r²SCAN bulk modulus, GPa": 147, "supercell": "128 sites, at least 12.22 Å from their images", "formation energy, eV per atom": {"r²SCAN": -0.83, "PBEsol": -0.77, "RPBE": -0.74, "optB86b-vdW": -0.77, "r²SCAN in VASP": -0.83}, "r²SCAN mean Bader charges, e": {"Ti": 1.45, "Al": -0.82, "C": -2.07}}, "values": {"migration barrier, eV": {"r²SCAN": 0.16, "PBEsol": 0.13, "RPBE": 0.09, "optB86b-vdW": 0.11, "r²SCAN in VASP": 0.16}, "solution energy, eV": {"r²SCAN": 0.24, "PBEsol": 0.25, "RPBE": 0.44, "optB86b-vdW": 0.29, "r²SCAN in VASP": 0.21}, "highest saddle over the guest's own element, eV": {"r²SCAN": 0.4, "PBEsol": 0.38, "RPBE": 0.53, "optB86b-vdW": 0.4, "r²SCAN in VASP": 0.37}, "directions": "That barrier is for travel within the (0 0 1) plane or any equivalent.", "migration barrier in all three dimensions (an upper bound), eV": {"r²SCAN": 7.5, "PBEsol": 7.22, "RPBE": 6.96, "optB86b-vdW": 7.15, "r²SCAN in VASP": 7.53}, "agreement": "r²SCAN, PBEsol, RPBE and optB86b-vdW put the migration barrier from 0.09 to 0.16 eV, a spread of 44% of r²SCAN's value."}, "rates": {"about": "Each is log₁₀ of a rate in s⁻¹, as ν exp(−E/kT) with that functional's energy. ν is 2.1 THz, the frequency in a sine-shaped well of the limiting hop's r²SCAN height, length and mass. That leaves out the entropy and the number of equivalent hops, which can add two or more decades, and an error of 0.1 eV is 0.75 decades at 400 °C. Where the barrier is under a few kT, this law doesn't hold.", "one interstitial's passages over the highest saddle": {"100 °C": {"r²SCAN": 10.2, "PBEsol": 10.6, "RPBE": 11.1, "optB86b-vdW": 10.9}, "400 °C": {"r²SCAN": 11.1, "PBEsol": 11.3, "RPBE": 11.6, "optB86b-vdW": 11.5}, "800 °C": {"r²SCAN": 11.6, "PBEsol": 11.7, "RPBE": 11.9, "optB86b-vdW": 11.8}}}, "the lowest form, in r²SCAN": {"form": "The guest lies off the sites, 1.76 Å from the nearest. Empty or shared site: Al (1.8 Å from the guest). An atom of Al lies off the sites, 2.36 Å from the guest.", "guest's nearest atoms' distances, Å": {"Al": [2.36, 2.36, 2.36], "Ti": [2.84, 2.84, 2.85, 2.85, 2.85, 2.85]}, "guest's Bader charge, e": -2.17, "guest's Bader volume, Å³": 25.2, "guest's moment, μB": 0.0, "relaxation volume, Å³": 10.5, "atoms around the guest (x y z from it, Å)": "Al -2.20 0.84 0.00; Al 0.41 -2.33 0.00; Al 1.82 1.51 0.00; Ti 1.53 -0.87 2.23; Ti 1.53 -0.87 -2.23; Ti -1.53 -0.89 2.23; Ti -1.52 -0.89 -2.23; Ti -0.01 1.77 -2.23; Ti -0.01 1.77 2.23; C 0.00 0.01 3.40; C 0.00 0.01 -3.40"}, "the highest saddle, in r²SCAN": {"on a hop in which": "the guest moves 1.02 Å", "guest's nearest atoms' distances, Å": {"Al": [2.32, 2.65, 2.66], "Ti": [2.61, 2.61]}, "guest's moment, μB": 0.0, "relaxation volume, Å³": 10.7, "atoms around the guest (x y z from it, Å)": "Al 2.00 -1.18 0.00; Ti -1.05 0.58 2.32; Ti -1.05 0.58 -2.32; Al -1.05 2.43 0.00; Al -2.64 -0.33 0.00; Ti 2.06 0.56 2.23; Ti 2.06 0.56 -2.23; Ti 0.53 -2.10 -2.23; Ti 0.53 -2.10 2.23; Al 2.07 2.43 0.00; Al -1.08 -3.03 0.00"}, "path": {"about": "Energies here are r²SCAN's with the quicker settings, over form A, which is the lowest with the final ones. These hops can be repeated without end, and each round advances the guest by 2.65 Å along [2 1 0] on average.", "forms": {"A": {"energy, eV": 0.0, "form": "The guest lies off the sites, 1.76 Å from the nearest. Empty or shared site: Al (1.8 Å from the guest). An atom of Al lies off the sites, 2.36 Å from the guest."}, "B": {"energy, eV": 0.1, "form": "The guest lies off the sites, 0.81 Å from the nearest. Empty or shared sites: Al (0.8 Å from the guest), Al (3.4 Å from the guest). An atom of Al lies off the sites, 2.36 Å from the guest. An atom of Al (4.1 Å from the guest) lies off the sites, 2.42 Å from an atom of Al."}}, "hops": [{"from": "A", "to": "B", "in which": "an atom of Al moves 1.11 Å and the guest moves 1.04 Å", "top, eV": 0.12}, {"from": "B", "to": "B", "in which": "the guest moves 1.02 Å", "top, eV": 0.17}, {"from": "B", "to": "A", "in which": "an atom of Al moves 1.11 Å and the guest moves 1.04 Å", "top, eV": 0.12}]}, "run_times": ["r²SCAN relaxation of the perfect supercell, in our DFT code (128 atoms): 74 s on 16 vCPUs (AMD EPYC).", "r²SCAN single points at the full cutoff, on the fine mesh with a search for lower electronic states, and on the coarse mesh, in our DFT code (128 atoms): 352 s on 32 vCPUs (AMD EPYC).", "single points in PBEsol, RPBE, optB86b-vdW, in our DFT code (128 atoms): 175 s on 8 vCPUs (AMD EPYC).", "relaxations of a reference crystal or molecule in each functional, in our DFT code, 10 runs (1 to 8 atoms): 4 to 217 s each on 8 vCPUs (AMD EPYC, Intel Xeon).", "a search for forms and paths with the learned potential PET-OMat-S 1.0, which only proposes structures (129 atoms): 1,724 s on 8 vCPUs (AMD EPYC).", "a stretch of the search for the lowest path, which is many r²SCAN relaxations and elastic bands, in our DFT code (129 atoms): 287 s on one H100.", "r²SCAN single points at the full cutoff, on the fine mesh with a search for lower electronic states, and on the coarse mesh, in our DFT code, 6 runs (129 atoms): 30 to 43 s each on one H100.", "single points in PBEsol, RPBE, optB86b-vdW, in our DFT code (129 atoms): 44 s on one H100."]}